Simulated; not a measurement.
{"formula": "PbAt4O12", "space_group": "P-1", "property": "Bader charges", "method": {"name": "r²SCAN, with Bader's analysis of the density", "program": "our DFT code", "known_error": "In our tests on over 100 crystals, our DFT code's and VASP's mean charges of an element differed by 0.01 e in the median, and by about 0.3 e at most, in perchlorates, where our DFT code's match a calculation with all the electrons."}, "notes": ["Sites are numbered by element in the order of the structure's list, and are given only where an element's atoms differ by 0.05 e or more.", "A Bader charge is not an oxidation state: in a salt it's usually smaller, and in an alloy it also counts how the atoms share the space.", "Our own script averages the atoms' charges, and gives any maximum of the density on a bond between two like atoms of a non-metal or metalloid to those atoms.", "The values leave out spin–orbit coupling.", "The remaining notes are on the crystal's structure and ground state.", "Nearly all the compounds of At from which the hull is built are copies of like elements' compounds, so a missing competing phase is likelier than usual.", "Spin–orbit coupling, left out unless a result names it, is strong in At. In our r²SCAN tests it raised four astatides' formation energies by 0.2 eV per At atom, lowered KAtF₄'s by as much, and narrowed the astatides' gaps by up to 0.9 eV.", "The gap in r²SCAN is typically 20 to 30% too narrow, by our tests.", "With spin–orbit coupling a gap in r²SCAN is usually too narrow, so it needn't be nearer the real one than the gap without."], "values": {"mean_charges_e": {"Pb": 2.24, "At": 2.77, "O": -1.11}, "charges_of_unlike_sites_e": {"O1": -1.02, "O2": -1.17, "O3": -1.15, "O4": -1.18, "O5": -1.08, "O6": -1.05}, "mean_basin_volumes_Å3": {"Pb": 14.4, "At": 16.1, "O": 15.9}}, "structure": {"cell": {"a": 5.295, "b": 5.909, "c": 8.63, "alpha": 89.62, "beta": 86.74, "gamma": 90.76}, "sites": [["Pb", "1a", 0, 0, 0], ["At", "2i", -0.0119, 0.2747, 0.6493], ["At", "2i", 0.5087, 0.2281, 0.2878], ["O", "2i", 0.1469, 0.2686, 0.851], ["O", "2i", 0.1741, 0.5701, 0.5996], ["O", "2i", 0.2093, 0.0409, 0.2115], ["O", "2i", 0.2608, 0.0945, 0.545], ["O", "2i", 0.3453, 0.5069, 0.2463], ["O", "2i", 0.3044, 0.7836, 0.9129]], "relaxed_in": "r²SCAN", "starting_structure": "a guess, made by putting other elements into another crystal's structure, with its cell estimated from like compounds, by learned potentials and a fit to DFT's volumes"}, "ground_state": {"method": "r²SCAN", "program": "our DFT code", "energy_above_hull_meV_per_atom": 72, "magnetic_order": "none"}, "run_times": {"this_property": ["Our DFT code, r²SCAN single point with Bader charges (17 atoms, 140 k-points): 15 s on 16 vCPUs (Intel Xeon)."]}}